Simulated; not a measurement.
{"material": "I4₁md TaAs(101) on P2₁/m V₂O₅(001)", "family": "metals on semiconductors and insulators", "design": {"substrate": "V2O5", "film": "TaAs", "fit": 1}, "method": "One abrupt interface between two stoichiometric slabs in vacuum, at 0 K, with the film strained to the substrate. Indices are on the axes of each space group's standard setting. Each crystal was relaxed beforehand in r²SCAN+rVV10 in VASP. The learned potential PET-MAD ranked its faces and endings, and with D3 chose the arrangement, and but for magnetic metals and some other magnets set the film's thinning and inner displacements and each slab's far face, which DFT holds as they are. r²SCAN+rVV10 in our DFT code (PAW, 480 eV, dipole correction) relaxed up to 6 Å on each side of the interface, and the same atoms of each slab alone, for up to three pairs of endings. The values are those of the pair with the highest work of separation less the cost of its two cuts, which is the potential's less what the bare slabs gain in DFT. Band edges are those of the unstrained bulk crystals in HSE06, plus any spin–orbit shift from r²SCAN in VASP, lined up by the atoms' potentials in each slab's middle, and followed to the interface along any field there.", "check_against_measurements": {"summary": "The barriers were compared with published measurements on 249 pairs, whatever face was measured and with a pair's two barriers related by its measured gap, and were 0.45 eV off for electrons and 0.53 for holes (root mean square), with the largest misses on wide gaps. Their differences between two substrates under one metal beat predicting none, though for electrons only narrowly without the gaps of over 5 eV, but those between two metals on one substrate didn't: they were 0.44 eV off against 0.38, though 70% of those measured at 0.2 eV or more had the right sign. The works were compared with those of 62 pairs, mostly from liquid drops on ceramics or glass and then raised by 28% (the median by which the solid metals' calculated surface energies exceed their liquids' measured surface tensions), and were 0.76 J/m² too high on average, most of all on nitrides, SiC and diamond, and their differences were worse than predicting none (1.04 against 0.54 J/m²). The dipole is unchecked. Where two metals' barriers were calculated to differ by 0.65 eV or more, the measured difference was typically a third of that, so a ranking of metals is the calculation's, and may not hold in real contacts. The 25 electron barriers that were calculated at 0.6 eV or less, with 1.5 eV or more for holes, were 0.5 eV too low on average. About a fifth of the library was added after this comparison: most of its magnets, ordered alloys and semimetals, every crystal of over 24 atoms, and those with Pr, Nd or a noble gas. Eleven electron barriers with those metals, seven of them Cr's, were then 0.77 eV off, or 0.43 without Cr on BN, which was 2.2 eV too low. Three more were stopped unfinished.", "properties": {"electron barrier": {"bar": "missed, with an error in a change of substrate of 0.63 eV, against a bar of 0.40 and 1.31 for predicting no change", "least_change_taken_as_resolved": "0.65 eV"}, "hole barrier": {"bar": "missed, with an error in a change of substrate of 0.80 eV, against a bar of 0.40 and 1.71 for predicting no change", "least_change_taken_as_resolved": "0.8 eV"}}, "failed": {"a barrier's change between two metals on one substrate": "an error of 0.44 eV, against a bar of 0.40 and 0.38 for predicting no change", "work of separation": "an error in a change of 1.04 J/m², against a bar of 0.45 and 0.54 for predicting no change"}}, "known_limit": "Against measurements of liquid metals on crystals with a gap, this method's works of separation did worse than predicting no change. They are those of ideal, clean faces, and can be many times the measured ones, above all on diamond, SiC and nitrides.", "warnings": ["Nothing tests how far the two crystals would react in time, or whether this interface could be grown. Other faces, endings or oxygen contents can give very different values."], "caution": "Some of these results are doubtful; see the notes after them.", "substrate": {"formula": "V2O5", "space_group": "P2_1/m", "lattice_lengths_A": [6.248, 3.549, 6.996], "face": "(001)", "cells_in_the_ending": 1, "outer_planes_before_relaxing": "O, VO at 1.5 Å, O₂ at 2.2 Å, V at 2.8 Å", "on_the_relaxed_bare_face": "each element's outermost atom lies at a depth of 0.0 Å for O and 1.5 Å for V", "hse06_gap_eV": 2.83, "r2scan_rvv10_gap_without_spin_orbit_coupling_eV": 1.75, "spin_orbit_coupling_included": false, "bare_ionisation_energy_eV": 9.77, "bare_electron_affinity_eV": 6.94}, "film": {"formula": "TaAs", "space_group": "I4_1md", "lattice_lengths_A": [3.437, 3.437, 11.67], "face": "(101)", "cells_in_the_ending": 1, "outer_planes_before_relaxing": "As, Ta at 0.6 Å, Ta at 1.4 Å, As at 2.5 Å", "on_the_relaxed_bare_face": "each element's outermost atom lies at a depth of 0.0 Å for As and 1.0 Å for Ta", "note": "The lattice lengths are the unstrained crystal's, and the bare levels the strained film's.", "bare_work_function_eV": 4.48}, "fit": "2 cells of TaAs(101) on 2 of V₂O₅(001), with [010] along [010], in 44.4 Å² and 116 atoms; the film is strained by +3.2% and +2.7% in the plane and −1.7% along its normal", "values": {"electron_barrier_eV": 0.29, "hole_barrier_eV": 2.54, "work_of_separation_J_per_m2": 2.53, "shortest_distance_across_A": 1.99, "interface_dipole_eV": -2.75}, "standard_errors": {"electron_barrier_eV": 0.2, "hole_barrier_eV": 0.2, "interface_dipole_eV": 0.2}, "definitions": {"electron_barrier_eV": "The substrate's conduction edge less the Fermi level.", "hole_barrier_eV": "The Fermi level less the substrate's valence edge.", "work_of_separation_J_per_m2": "The energy to part the interface into two relaxed slabs, with the film still strained.", "shortest_distance_across_A": "The shortest distance between an atom of the substrate and one of the film.", "interface_dipole_eV": "How far joining raises the film's levels against the substrate's, from where a common vacuum level puts them.", "standard_errors": "Rough allowances for tied endings, a field in a slab, charge in r²SCAN's bands or a semimetal's gap on the k-mesh. They aren't statistical, and leave out the method's own error."}, "search": ["the learned potential PET-MAD, with D3's dispersion, relaxed 32 placings of 2 pairs of endings, and has a work of separation of 2.68 J/m² for this one", "V₂O₅ ends, before relaxing and in one cell of its face, in O, VO at 1.5 Å, O₂ at 2.2 Å, V at 2.8 Å", "TaAs ends, before relaxing and in one cell of its face, in As, Ta at 0.6 Å, Ta at 1.4 Å, As at 2.5 Å"], "other_endings": [], "bonding": "shortest distance across 1.99 Å (Ta–O, the film's atom first); contacts within 1.17 times their covalent radii and 0.7 Å of both atoms' shortest: Ta–O 13.5 per nm² at 1.99–2.09 Å", "structure": {"cell_A": [[3.549, 0.0, 0.0], [0.0, 12.496, 0.0], [0.0, 0.0, 48.0]], "symbols": "O O V O O V O O V O O V O O O O V O O V O O V O O V O O O O V O O V O O V O O V O O O O V O O V O O V O O V O O O O V O O V O O V O O V O O O O V O O V O O V O O V O O As Ta Ta As As Ta Ta As As Ta Ta As As Ta Ta As As Ta Ta As As Ta Ta As As Ta Ta As As Ta Ta As", "substrate_atoms": 84, "positions_from_the_learned_potential_A": [[2.66, 1.88, 7.26], [2.66, 5.88, 8.64], [2.66, 1.48, 8.76], [0.89, 1.51, 9.38], [2.66, 3.38, 9.51], [2.66, 4.91, 10.06], [0.88, 5.21, 10.52], [2.66, 0.82, 11.0], [0.88, 1.13, 11.45], [0.89, 2.66, 11.98], [2.66, 4.53, 12.15], [0.88, 4.57, 12.75], [0.89, 0.15, 12.88], [2.66, 1.95, 14.25], [0.89, 4.15, 14.26], [2.66, 5.95, 15.63], [2.66, 1.55, 15.78], [0.89, 1.56, 16.38], [2.66, 3.43, 16.53], [2.66, 4.97, 17.06], [0.89, 5.29, 17.53], [2.66, 0.85, 17.98], [0.89, 1.16, 18.45], [0.89, 2.71, 18.98], [2.66, 4.58, 19.13], [0.89, 4.58, 19.73], [0.89, 0.19, 19.88], [2.66, 1.99, 21.25], [0.89, 4.18, 21.26], [2.63, 5.98, 22.67], [2.69, 1.67, 22.77], [0.93, 1.59, 23.4], [2.67, 3.46, 23.55], [2.63, 5.02, 24.03], [0.85, 5.27, 24.61], [2.73, 0.84, 25.07], [0.94, 1.15, 25.36], [0.91, 2.71, 26.01], [2.61, 4.6, 26.16], [0.82, 4.49, 26.5], [1.07, 0.22, 26.99], [0.97, 4.48, 28.39], [2.66, 8.13, 7.26], [2.66, 12.13, 8.64], [2.66, 7.73, 8.76], [0.89, 7.76, 9.38], [2.66, 9.63, 9.51], [2.66, 11.16, 10.06], [0.88, 11.46, 10.52], [2.66, 7.07, 11.0], [0.88, 7.38, 11.45], [0.89, 8.91, 11.98], [2.66, 10.78, 12.15], [0.88, 10.82, 12.75], [0.89, 6.4, 12.88], [2.66, 8.2, 14.25], [0.89, 10.4, 14.26], [2.66, 12.2, 15.63], [2.66, 7.8, 15.78], [0.89, 7.81, 16.38], [2.66, 9.67, 16.53], [2.66, 11.22, 17.06], [0.89, 11.54, 17.53], [2.66, 7.1, 17.98], [0.89, 7.41, 18.45], [0.89, 8.96, 18.98], [2.66, 10.83, 19.13], [0.89, 10.83, 19.73], [0.89, 6.44, 19.88], [2.66, 8.24, 21.25], [0.89, 10.43, 21.26], [2.7, 12.23, 22.67], [2.63, 7.92, 22.77], [0.85, 7.84, 23.4], [2.66, 9.71, 23.55], [2.7, 11.27, 24.03], [0.93, 11.52, 24.61], [2.6, 7.1, 25.07], [0.84, 7.4, 25.37], [0.87, 8.96, 26.02], [2.71, 10.84, 26.16], [0.96, 10.74, 26.51], [0.7, 6.46, 26.99], [0.81, 10.73, 28.39], [1.76, 8.57, 40.74], [3.55, 0.21, 39.45], [3.54, 9.04, 38.83], [1.77, 11.04, 38.37], [1.77, 7.72, 37.34], [3.55, 11.51, 36.4], [3.54, 8.17, 35.49], [1.77, 10.09, 35.04], [1.77, 6.71, 34.19], [0.04, 10.53, 33.12], [0.11, 7.16, 32.3], [1.9, 9.06, 31.84], [3.29, 11.99, 30.89], [0.28, 9.54, 29.95], [1.34, 0.16, 28.97], [2.17, 8.23, 28.58], [3.53, 2.32, 40.74], [1.77, 6.46, 39.45], [1.77, 2.79, 38.83], [3.55, 4.8, 38.37], [3.54, 1.47, 37.34], [1.77, 5.26, 36.4], [1.77, 1.93, 35.49], [3.54, 3.84, 35.04], [3.54, 0.46, 34.19], [1.72, 4.28, 33.12], [1.65, 0.91, 32.3], [3.41, 2.81, 31.84], [2.02, 5.74, 30.89], [1.48, 3.29, 29.96], [0.42, 6.4, 28.97], [3.15, 1.99, 28.57]], "relaxed_positions_A": [[2.66, 1.88, 7.26], [2.66, 5.88, 8.64], [2.66, 1.48, 8.76], [0.89, 1.51, 9.38], [2.66, 3.38, 9.51], [2.66, 4.91, 10.06], [0.88, 5.21, 10.52], [2.66, 0.82, 11.0], [0.88, 1.13, 11.45], [0.89, 2.66, 11.98], [2.66, 4.53, 12.15], [0.88, 4.57, 12.75], [0.89, 0.15, 12.88], [2.66, 1.95, 14.25], [0.89, 4.15, 14.26], [2.66, 5.95, 15.63], [2.66, 1.55, 15.78], [0.89, 1.56, 16.38], [2.66, 3.43, 16.53], [2.66, 4.97, 17.06], [0.89, 5.29, 17.53], [2.66, 0.85, 17.98], [0.89, 1.16, 18.45], [0.89, 2.71, 18.98], [2.66, 4.58, 19.13], [0.89, 4.58, 19.73], [0.89, 0.19, 19.88], [2.66, 1.99, 21.25], [0.89, 4.18, 21.26], [2.62, 6.0, 22.7], [2.69, 1.69, 22.77], [0.92, 1.6, 23.42], [2.66, 3.47, 23.52], [2.62, 5.03, 24.05], [0.84, 5.24, 24.64], [2.73, 0.83, 25.07], [0.95, 1.17, 25.36], [0.9, 2.7, 26.03], [2.6, 4.58, 26.2], [0.8, 4.5, 26.57], [1.05, 0.19, 27.01], [0.94, 4.44, 28.45], [2.66, 8.13, 7.26], [2.66, 12.13, 8.64], [2.66, 7.73, 8.76], [0.89, 7.76, 9.38], [2.66, 9.63, 9.51], [2.66, 11.16, 10.06], [0.88, 11.46, 10.52], [2.66, 7.07, 11.0], [0.88, 7.38, 11.45], [0.89, 8.91, 11.98], [2.66, 10.78, 12.15], [0.88, 10.82, 12.75], [0.89, 6.4, 12.88], [2.66, 8.2, 14.25], [0.89, 10.4, 14.26], [2.66, 12.2, 15.63], [2.66, 7.8, 15.78], [0.89, 7.81, 16.38], [2.66, 9.67, 16.53], [2.66, 11.22, 17.06], [0.89, 11.54, 17.53], [2.66, 7.1, 17.98], [0.89, 7.41, 18.45], [0.89, 8.96, 18.98], [2.66, 10.83, 19.13], [0.89, 10.83, 19.73], [0.89, 6.44, 19.88], [2.66, 8.24, 21.25], [0.89, 10.43, 21.26], [2.7, 12.25, 22.7], [2.63, 7.94, 22.77], [0.85, 7.85, 23.42], [2.66, 9.72, 23.52], [2.7, 11.28, 24.05], [0.93, 11.49, 24.64], [2.6, 7.07, 25.07], [0.82, 7.42, 25.36], [0.88, 8.95, 26.03], [2.72, 10.83, 26.2], [0.97, 10.75, 26.57], [0.72, 6.43, 27.01], [0.84, 10.69, 28.45], [1.76, 8.48, 40.78], [3.55, 0.12, 39.49], [3.55, 8.94, 38.87], [1.77, 10.95, 38.41], [1.77, 7.63, 37.38], [3.55, 11.41, 36.44], [3.55, 8.08, 35.53], [1.77, 10.0, 35.08], [1.77, 6.62, 34.23], [0.05, 10.46, 33.17], [0.12, 7.08, 32.34], [1.9, 8.99, 31.89], [3.31, 11.93, 30.94], [0.27, 9.47, 30.01], [1.34, 0.16, 28.97], [2.17, 8.21, 28.62], [3.54, 2.23, 40.78], [1.78, 6.36, 39.49], [1.77, 2.7, 38.87], [3.55, 4.7, 38.41], [3.55, 1.38, 37.38], [1.77, 5.16, 36.44], [1.77, 1.83, 35.53], [3.55, 3.75, 35.08], [3.55, 0.37, 34.23], [1.72, 4.21, 33.17], [1.65, 0.84, 32.34], [3.42, 2.74, 31.9], [2.01, 5.68, 30.94], [1.5, 3.22, 30.01], [0.43, 6.4, 28.97], [3.15, 1.96, 28.62]], "largest_force_eV_per_A": 0.062}, "notes_on_the_results": {"warnings": ["The Fermi level has reached r²SCAN's own conduction band, whose carriers hold it back, so the barriers are less sure. The edges are read just behind the relaxed atoms.", "TaAs has few states at its Fermi level, which its faces, strain or doping can therefore move, and it's calculated without spin–orbit coupling."]}, "run_times": ["structure search with the learned potential PET-MAD and D3 (116 atoms): 232 s on 16 vCPUs (AMD EPYC).", "r²SCAN+rVV10 potentials and edges of a bulk crystal in our DFT code (14 atoms): 6 s on 16 vCPUs (AMD EPYC).", "HSE06 band edges of a bulk crystal in our DFT code (14 atoms): 11 s on 16 vCPUs (AMD EPYC).", "r²SCAN+rVV10 relaxation of a slab in our DFT code, 3 runs (32 to 116 atoms): 70 to 557 s each on 16 vCPUs (AMD EPYC, Intel Xeon).", "r²SCAN+rVV10 single point of a slab in our DFT code, 2 runs (84 to 116 atoms): 78 to 967 s each on 60 vCPUs (AMD EPYC, Intel Xeon).", "r²SCAN+rVV10 single point of a slab in our DFT code (32 atoms): 200 s on 16 vCPUs (Intel Xeon)."]}